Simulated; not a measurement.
{"formula": "Y2MgPtO6", "space_group": "P2_1/c", "property": "infrared spectrum", "method": {"name": "r²SCAN, from the harmonic vibrations at Γ and the Born charges", "program": "dft", "known_error": "In our tests of r²SCAN on 200 measured infrared and Raman lines of 41 crystals, half of the frequencies were within 1.6% and nine in ten within 7%, soft ones worst, but no intensity was compared with a measurement."}, "notes": ["By symmetry, the optical modes are 12Ag + 12Bg, seen in Raman spectra alone; and 17Au + 16Bu, seen in infrared spectra alone.", "Only a few kinds of bond are examined in naming a mode's motion, so it may also stretch others.", "The lines are at their harmonic, transverse frequencies. Stability away from Γ wasn't calculated. Intensities are areas, averaged over directions and for a mole of the formula as it's written. A relative one has the largest as 100, and is null where symmetry forbids the line. Brackets give the direction of the field that is absorbed. Only the main shares of the kinetic energy are given.", "The values leave out spin–orbit coupling.", "The remaining notes are on the crystal's structure and ground state.", "In our tests on compounds of Rh, Ir, Pd, Pt or Au with oxygen or a halogen, the gap in r²SCAN was typically 30 to 50% narrower than HSE06's, which may itself be too wide."], "caution": "Some of these results are doubtful; see the notes after them.", "structure": {"cell": {"a": 5.308, "b": 5.665, "c": 9.271, "beta": 124.46}, "sites": [["Y", "4e", 0.271, 0.0727, 0.7496], ["Mg", "2a", 0, 0, 0], ["Pt", "2d", 0.5, 0, 0.5], ["O", "4e", 0.1326, 0.0463, 0.2525], ["O", "4e", 0.2491, 0.6936, 0.0591], ["O", "4e", 0.3749, 0.1969, 0.06]], "relaxed_in": "r²SCAN", "starting_structure": "a guess, made by putting other elements into another crystal's structure, and relaxing or resizing it with learned potentials"}, "values": {"infrared_active_lines": 33, "strongest_line_cm-1": 467, "its_intensity_km_per_mol": 931, "total_intensity_km_per_mol": 7091, "highest_polar_longitudinal_frequency_cm-1": 699, "lines": [{"frequency_cm-1": 85, "symmetry": "Au (∥ b)", "relative_intensity": 0, "raman_active": false, "kinetic_energy": "Y 46%, Pt 32%, O 21%"}, {"frequency_cm-1": 127, "symmetry": "Bu (⊥ b)", "relative_intensity": 8, "raman_active": false, "kinetic_energy": "Pt 65%, O 22%"}, {"frequency_cm-1": 133, "symmetry": "Bg", "relative_intensity": null, "raman_active": true, "kinetic_energy": "Y 86%"}, {"frequency_cm-1": 141, "symmetry": "Bg", "relative_intensity": null, "raman_active": true, "kinetic_energy": "Y 56%, O 44%"}, {"frequency_cm-1": 141, "symmetry": "Ag", "relative_intensity": null, "raman_active": true, "kinetic_energy": "Y 92%"}, {"frequency_cm-1": 143, "symmetry": "Au (∥ b)", "relative_intensity": 1, "raman_active": false, "kinetic_energy": "Y 68%, Pt 25%"}, {"frequency_cm-1": 147, "symmetry": "Ag", "relative_intensity": null, "raman_active": true, "kinetic_energy": "Y 82%, O 18%"}, {"frequency_cm-1": 160, "symmetry": "Au (∥ b)", "relative_intensity": 6, "raman_active": false, "kinetic_energy": "Y 57%, Pt 25%"}, {"frequency_cm-1": 161, "symmetry": "Au (∥ b)", "relative_intensity": 1, "raman_active": false, "kinetic_energy": "Pt 87%"}, {"frequency_cm-1": 165, "symmetry": "Bu (⊥ b)", "relative_intensity": 36, "raman_active": false, "kinetic_energy": "Y 52%, Pt 38%"}, {"frequency_cm-1": 171, "symmetry": "Bu (⊥ b)", "relative_intensity": 42, "raman_active": false, "kinetic_energy": "Y 59%, Pt 31%"}, {"frequency_cm-1": 172, "symmetry": "Ag", "relative_intensity": null, "raman_active": true, "kinetic_energy": "Y 74%, O 26%"}, {"frequency_cm-1": 185, "symmetry": "Bu (⊥ b)", "relative_intensity": 6, "raman_active": false, "kinetic_energy": "Y 72%"}, {"frequency_cm-1": 200, "symmetry": "Au (∥ b)", "relative_intensity": 23, "raman_active": false, "kinetic_energy": "Y 57%, Pt 32%"}, {"frequency_cm-1": 220, "symmetry": "Bg", "relative_intensity": null, "raman_active": true, "kinetic_energy": "Y 93%"}, {"frequency_cm-1": 255, "symmetry": "Bg", "relative_intensity": null, "raman_active": true, "kinetic_energy": "O 67%, Y 33%"}, {"frequency_cm-1": 258, "symmetry": "Au (∥ b)", "relative_intensity": 0, "raman_active": false, "kinetic_energy": "O 86%"}, {"frequency_cm-1": 270, "symmetry": "Ag", "relative_intensity": null, "raman_active": true, "kinetic_energy": "O 78%, Y 22%"}, {"frequency_cm-1": 283, "symmetry": "Ag", "relative_intensity": null, "raman_active": true, "kinetic_energy": "O 82%, Y 18%"}, {"frequency_cm-1": 290, "symmetry": "Bu (⊥ b)", "relative_intensity": 22, "raman_active": false, "kinetic_energy": "O 72%, Pt 25%"}, {"frequency_cm-1": 299, "symmetry": "Bu (⊥ b)", "relative_intensity": 22, "raman_active": false, "kinetic_energy": "O 84%"}, {"frequency_cm-1": 301, "symmetry": "Au (∥ b)", "relative_intensity": 12, "raman_active": false, "kinetic_energy": "Mg 54%, O 44%"}, {"frequency_cm-1": 309, "symmetry": "Au (∥ b)", "relative_intensity": 0, "raman_active": false, "kinetic_energy": "O 63%, Mg 27%"}, {"frequency_cm-1": 312, "symmetry": "Bg", "relative_intensity": null, "raman_active": true, "kinetic_energy": "O 94%"}, {"frequency_cm-1": 318, "symmetry": "Ag", "relative_intensity": null, "raman_active": true, "kinetic_energy": "O 96%"}, {"frequency_cm-1": 320, "symmetry": "Bu (⊥ b)", "relative_intensity": 6, "raman_active": false, "kinetic_energy": "Mg 82%"}, {"frequency_cm-1": 340, "symmetry": "Bg", "relative_intensity": null, "raman_active": true, "kinetic_energy": "O 94%"}, {"frequency_cm-1": 347, "symmetry": "Bu (⊥ b)", "relative_intensity": 17, "raman_active": false, "kinetic_energy": "Mg 77%"}, {"frequency_cm-1": 351, "symmetry": "Au (∥ b)", "relative_intensity": 6, "raman_active": false, "kinetic_energy": "Mg 49%, O 30%"}, {"frequency_cm-1": 366, "symmetry": "Au (∥ b)", "relative_intensity": 6, "raman_active": false, "kinetic_energy": "Mg 59%, O 32%"}, {"frequency_cm-1": 380, "symmetry": "Bu (⊥ b)", "relative_intensity": 9, "raman_active": false, "kinetic_energy": "O 52%, Mg 36%"}, {"frequency_cm-1": 398, "symmetry": "Au (∥ b)", "relative_intensity": 69, "raman_active": false, "kinetic_energy": "O 54%, Mg 42%"}, {"frequency_cm-1": 404, "symmetry": "Ag", "relative_intensity": null, "raman_active": true, "kinetic_energy": "O 98%"}, {"frequency_cm-1": 421, "symmetry": "Bg", "relative_intensity": null, "raman_active": true, "kinetic_energy": "O 87%"}, {"frequency_cm-1": 423, "symmetry": "Bu (⊥ b)", "relative_intensity": 7, "raman_active": false, "kinetic_energy": "Mg 55%, O 39%", "motion": "stretches Mg–O"}, {"frequency_cm-1": 430, "symmetry": "Au (∥ b)", "relative_intensity": 14, "raman_active": false, "kinetic_energy": "O 79%, Mg 16%"}, {"frequency_cm-1": 431, "symmetry": "Ag", "relative_intensity": null, "raman_active": true, "kinetic_energy": "O 97%"}, {"frequency_cm-1": 448, "symmetry": "Bu (⊥ b)", "relative_intensity": 65, "raman_active": false, "kinetic_energy": "O 86%"}, {"frequency_cm-1": 450, "symmetry": "Ag", "relative_intensity": null, "raman_active": true, "kinetic_energy": "O 99%"}, {"frequency_cm-1": 454, "symmetry": "Bg", "relative_intensity": null, "raman_active": true, "kinetic_energy": "O 96%"}, {"frequency_cm-1": 467, "symmetry": "Bu (⊥ b)", "relative_intensity": 100, "raman_active": false, "kinetic_energy": "O 85%"}, {"frequency_cm-1": 474, "symmetry": "Au (∥ b)", "relative_intensity": 19, "raman_active": false, "kinetic_energy": "O 93%"}, {"frequency_cm-1": 499, "symmetry": "Au (∥ b)", "relative_intensity": 22, "raman_active": false, "kinetic_energy": "O 77%, Mg 22%", "motion": "stretches Mg–O"}, {"frequency_cm-1": 509, "symmetry": "Bg", "relative_intensity": null, "raman_active": true, "kinetic_energy": "O 99%"}, {"frequency_cm-1": 521, "symmetry": "Bu (⊥ b)", "relative_intensity": 1, "raman_active": false, "kinetic_energy": "O 99%"}, {"frequency_cm-1": 572, "symmetry": "Bu (⊥ b)", "relative_intensity": 4, "raman_active": false, "kinetic_energy": "O 91%", "motion": "stretches Pt–O"}, {"frequency_cm-1": 574, "symmetry": "Au (∥ b)", "relative_intensity": 82, "raman_active": false, "kinetic_energy": "O 91%", "motion": "stretches Pt–O"}, {"frequency_cm-1": 586, "symmetry": "Bu (⊥ b)", "relative_intensity": 85, "raman_active": false, "kinetic_energy": "O 91%", "motion": "stretches Pt–O"}, {"frequency_cm-1": 598, "symmetry": "Au (∥ b)", "relative_intensity": 0, "raman_active": false, "kinetic_energy": "O 91%", "motion": "stretches Pt–O"}, {"frequency_cm-1": 599, "symmetry": "Bu (⊥ b)", "relative_intensity": 56, "raman_active": false, "kinetic_energy": "O 92%", "motion": "stretches Pt–O"}, {"frequency_cm-1": 610, "symmetry": "Ag", "relative_intensity": null, "raman_active": true, "kinetic_energy": "O 100%", "motion": "stretches Pt–O"}, {"frequency_cm-1": 611, "symmetry": "Bg", "relative_intensity": null, "raman_active": true, "kinetic_energy": "O 100%", "motion": "stretches Pt–O"}, {"frequency_cm-1": 617, "symmetry": "Ag", "relative_intensity": null, "raman_active": true, "kinetic_energy": "O 100%", "motion": "stretches Pt–O"}, {"frequency_cm-1": 617, "symmetry": "Au (∥ b)", "relative_intensity": 12, "raman_active": false, "kinetic_energy": "O 91%", "motion": "stretches Pt–O"}, {"frequency_cm-1": 648, "symmetry": "Bg", "relative_intensity": null, "raman_active": true, "kinetic_energy": "O 99%", "motion": "stretches Pt–O"}, {"frequency_cm-1": 657, "symmetry": "Bg", "relative_intensity": null, "raman_active": true, "kinetic_energy": "O 100%", "motion": "stretches Pt–O"}, {"frequency_cm-1": 661, "symmetry": "Ag", "relative_intensity": null, "raman_active": true, "kinetic_energy": "O 100%", "motion": "stretches Pt–O"}]}, "ground_state": {"method": "r²SCAN", "program": "dft", "energy_above_hull_meV_per_atom": 20, "magnetic_order": "none"}, "notes_on_the_results": {"notes": ["The second strongest line, at 586 cm⁻¹, is 85% as strong as the strongest, so a small error could make them change places.", "The Born charges, as means over directions and each element's atoms, are 3.91 for Y, 2.43 for Mg, 2.45 for Pt and −2.12 for O. A line's dipole needn't follow from the mean Born charges, since their principal values run from −3.05 to −1.38 for O."]}, "run_times": {"this_property": ["r²SCAN DFPT Γ-point phonons, permittivity and Born charges with their ground state (20 atoms, 72 k-points, further k-points of its own for the field's response): 58 s on 16 vCPUs (Intel Xeon)."]}}